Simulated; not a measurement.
{"series": "Adsorption of compounds of W on Ge(100)-(2×1), with one OH and one H on each dimer, and every OH on the same side of the row", "what_changes": "the ligands", "about": "These values are gathered from the members' own records, and the series may have further members that aren't given here. A pair of members is compared in the methods that have both. The methods disagree on it if two put it in opposite orders, each by more than any stated margin, and it's otherwise too close to tell if one is within that margin. Signs are counted likewise. A percentage is null where the mean size is within the margin. Agreement between methods doesn't show that they're right.", "quantities": [{"quantity": "adsorption energy, in eV", "methods_and_checks": ["Plane-wave PAW DFT, with one adsorbate in a periodic slab's cell. A learned potential proposed the poses, r²SCAN+rVV10 relaxed the best, and the other functionals took its lowest structure, which they relaxed again on metals and left as it was elsewhere, so another form may be lower in them. Each value is for the lowest structure found in which the adsorbate stays whole, counted from the clean slab and the free adsorbate, and is negative for binding. A member that reacted in every start, or in effect in its lowest structure, is missing. Reactions weren't searched for and no barrier was calculated, so a member with no remark on a lower product may be only metastable too. Members can also differ in their cell, as each one's coverage shows, and unlike surfaces in their slab's thickness and in how fully they're ended."], "members": [{"member": "WCl5", "note": "0.8 per nm²; W bonded to the surface's O at 1.82 Å, hydrogen-bonded, with 1 O–H bond of the slab opened; its class is unchecked against measurements", "r²SCAN+rVV10": -2.23, "rev-vdW-DF2": -2.08, "RPBE-D3": -1.93, "HSE06-D3": -2.44, "ωB97M-V": -2.47}, {"member": "WF6", "note": "0.8 per nm²; W bonded to the surface's O at 2.10 Å, hydrogen-bonded; its class is unchecked against measurements", "r²SCAN+rVV10": -0.92, "rev-vdW-DF2": -0.7, "RPBE-D3": -0.42, "HSE06-D3": -0.81, "ωB97M-V": -0.89}, {"member": "W(CO)6", "note": "0.8 per nm²; no bond to the surface, reaching below the outermost atoms; its class is unchecked against measurements", "r²SCAN+rVV10": -0.58, "rev-vdW-DF2": -0.46, "RPBE-D3": -0.51, "HSE06-D3": -0.67, "ωB97M-V": -0.64}, {"member": "W(NtBu)2(NMe2)2", "note": "0.4 per nm²; hydrogen-bonded; its class is unchecked against measurements", "r²SCAN+rVV10": -0.94, "rev-vdW-DF2": -0.81, "RPBE-D3": -0.86, "HSE06-D3": -0.98, "ωB97M-V": -0.94}], "agreement": {"margin": 0.05, "all methods": {"on_each_member's_sign": {"agree": 4, "disagree": 0}, "on_each_pair's_order": {"agree": 4, "disagree": 1, "too_close_to_tell": 1}}, "rev-vdW-DF2 against r²SCAN+rVV10": {"on_each_member's_sign": {"agree": 4, "disagree": 0}, "on_each_pair's_order": {"agree": 5, "disagree": 0, "too_close_to_tell": 1}, "mean_difference": 0.155, "mean_absolute_difference_as_percent_of_the_mean_size": 13.3, "mean_absolute_difference_in_changes_between_members_as_percent_of_their_mean_size": 6.4}, "RPBE-D3 against r²SCAN+rVV10": {"on_each_member's_sign": {"agree": 4, "disagree": 0}, "on_each_pair's_order": {"agree": 4, "disagree": 1, "too_close_to_tell": 1}, "mean_difference": 0.237, "mean_absolute_difference_as_percent_of_the_mean_size": 20.3, "mean_absolute_difference_in_changes_between_members_as_percent_of_their_mean_size": 30.4}, "HSE06-D3 against r²SCAN+rVV10": {"on_each_member's_sign": {"agree": 4, "disagree": 0}, "on_each_pair's_order": {"agree": 5, "disagree": 0, "too_close_to_tell": 1}, "mean_difference": -0.0575, "mean_absolute_difference_as_percent_of_the_mean_size": 9.6, "mean_absolute_difference_in_changes_between_members_as_percent_of_their_mean_size": 20.3}, "ωB97M-V against r²SCAN+rVV10": {"on_each_member's_sign": {"agree": 4, "disagree": 0}, "on_each_pair's_order": {"agree": 5, "disagree": 0, "too_close_to_tell": 1}, "mean_difference": -0.0675, "mean_absolute_difference_as_percent_of_the_mean_size": 7.1, "mean_absolute_difference_in_changes_between_members_as_percent_of_their_mean_size": 17.5}}}]}